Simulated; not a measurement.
{"material": "C2/m Pt₃Si(110) on P2₁/c La₂SiO₅(010)", "family": "metals on semiconductors and insulators", "design": {"substrate": "La2SiO5", "film": "Pt3Si", "fit": 1}, "method": "One abrupt interface between two stoichiometric slabs in vacuum, at 0 K, with the film strained to the substrate. Indices are on the axes of each space group's standard setting. Each crystal was relaxed beforehand in r²SCAN+rVV10 in VASP. The learned potential PET-MAD ranked its faces and endings, and with D3 chose the arrangement, and but for magnetic metals and some other magnets set the film's thinning and inner displacements and each slab's far face, which DFT holds as they are. r²SCAN+rVV10 in our DFT code (PAW, 480 eV, dipole correction) relaxed up to 6 Å on each side of the interface, and the same atoms of each slab alone, for up to three pairs of endings. The values are those of the pair with the highest work of separation less the cost of its two cuts, which is the potential's less what the bare slabs gain in DFT. Band edges are those of the unstrained bulk crystals in HSE06, plus any spin–orbit shift from r²SCAN in VASP, lined up by the atoms' potentials in each slab's middle, and followed to the interface along any field there.", "check_against_measurements": {"summary": "The barriers were compared with published measurements on 249 pairs, whatever face was measured and with a pair's two barriers related by its measured gap, and were 0.45 eV off for electrons and 0.53 for holes (root mean square), with the largest misses on wide gaps. Their differences between two substrates under one metal beat predicting none, though for electrons only narrowly without the gaps of over 5 eV, but those between two metals on one substrate didn't: they were 0.44 eV off against 0.38, though 70% of those measured at 0.2 eV or more had the right sign. The works were compared with those of 62 pairs, mostly from liquid drops on ceramics or glass and then raised by 28% (the median by which the solid metals' calculated surface energies exceed their liquids' measured surface tensions), and were 0.76 J/m² too high on average, most of all on nitrides, SiC and diamond, and their differences were worse than predicting none (1.04 against 0.54 J/m²). The dipole is unchecked. Where two metals' barriers were calculated to differ by 0.65 eV or more, the measured difference was typically a third of that, so a ranking of metals is the calculation's, and may not hold in real contacts. The 25 electron barriers that were calculated at 0.6 eV or less, with 1.5 eV or more for holes, were 0.5 eV too low on average. About a fifth of the library was added after this comparison: most of its magnets, ordered alloys and semimetals, every crystal of over 24 atoms, and those with Pr, Nd or a noble gas. Eleven electron barriers with those metals, seven of them Cr's, were then 0.77 eV off, or 0.43 without Cr on BN, which was 2.2 eV too low. Three more were stopped unfinished.", "properties": {"electron barrier": {"bar": "missed, with an error in a change of substrate of 0.63 eV, against a bar of 0.40 and 1.31 for predicting no change", "least_change_taken_as_resolved": "0.65 eV"}, "hole barrier": {"bar": "missed, with an error in a change of substrate of 0.80 eV, against a bar of 0.40 and 1.71 for predicting no change", "least_change_taken_as_resolved": "0.8 eV"}}, "failed": {"a barrier's change between two metals on one substrate": "an error of 0.44 eV, against a bar of 0.40 and 0.38 for predicting no change", "work of separation": "an error in a change of 1.04 J/m², against a bar of 0.45 and 0.54 for predicting no change"}}, "known_limit": "Against measurements of liquid metals on crystals with a gap, this method's works of separation did worse than predicting no change. They are those of ideal, clean faces, and can be many times the measured ones, above all on diamond, SiC and nitrides.", "warnings": ["Only those faces of La₂SiO₅ that have small cells were tried, so it may have one of lower energy.", "Nothing tests how far the two crystals would react in time, or whether this interface could be grown. Other faces, endings or oxygen contents can give very different values."], "substrate": {"formula": "La2SiO5", "space_group": "P2_1/c", "lattice_lengths_A": [9.279, 7.502, 7.012], "face": "(010)", "cells_in_the_ending": 1, "outer_planes_before_relaxing": "O, La₂O₂ at 0.8 Å, SiO at 1.3 Å, O at 1.6 Å", "on_the_relaxed_bare_face": "each element's outermost atom lies at a depth of 0.0 Å for O, 0.9 Å for La and 1.2 Å for Si", "hse06_gap_eV": 6.24, "r2scan_rvv10_gap_without_spin_orbit_coupling_eV": 5.07, "spin_orbit_coupling_included": true, "bare_ionisation_energy_eV": 6.88, "bare_electron_affinity_eV": 0.64}, "film": {"formula": "Pt3Si", "space_group": "C2/m", "lattice_lengths_A": [7.682, 7.844, 5.382], "face": "(110)", "cells_in_the_ending": 1, "outer_planes_before_relaxing": "Pt₂Si, Pt at 0.5 Å, Pt at 2.1 Å, Pt₂Si at 2.6 Å", "on_the_relaxed_bare_face": "each element's outermost atom lies at a depth of 0.0 Å for Pt and 0.0 Å for Si", "note": "The lattice lengths are the unstrained crystal's, and the bare levels the strained film's.", "bare_work_function_eV": 5.54}, "fit": "5 cells of Pt₃Si(110) on 2 of La₂SiO₅(010), with [1-11] along [100], in 123.3 Å² and 280 atoms; the film is strained by −1.2% and −3.8% in the plane and +2.9% along its normal", "values": {"electron_barrier_eV": 3.24, "hole_barrier_eV": 3.0, "work_of_separation_J_per_m2": 1.3, "shortest_distance_across_A": 1.68, "interface_dipole_eV": 1.66}, "standard_errors": {}, "definitions": {"electron_barrier_eV": "The substrate's conduction edge less the Fermi level.", "hole_barrier_eV": "The Fermi level less the substrate's valence edge.", "work_of_separation_J_per_m2": "The energy to part the interface into two relaxed slabs, with the film still strained.", "shortest_distance_across_A": "The shortest distance between an atom of the substrate and one of the film.", "interface_dipole_eV": "How far joining raises the film's levels against the substrate's, from where a common vacuum level puts them."}, "search": ["the learned potential PET-MAD, with D3's dispersion, relaxed 32 placings of 2 pairs of endings, and has a work of separation of 1.33 J/m² for this one", "La₂SiO₅ ends, before relaxing and in one cell of its face, in O, La₂O₂ at 0.8 Å, SiO at 1.3 Å, O at 1.6 Å", "Pt₃Si ends, before relaxing and in one cell of its face, in Pt₂Si, Pt at 0.5 Å, Pt at 2.1 Å, Pt₂Si at 2.6 Å"], "other_endings": ["in the same DFT with Pt₃Si ending in Pt, Pt₂Si at 0.4 Å, Pt₂Si at 2.4 Å, Pt at 2.9 Å, which ranks 0.14 J/m² behind: electron barrier 3.60 eV, hole barrier 2.65 eV, dipole +1.33 eV and work of separation 1.10 J/m², with a bare work function of 5.57 eV for Pt₃Si and Si–O nearest across (its joined cell's furthest atom, of Si, moved 0.79 Å)"], "bonding": "shortest distance across 1.68 Å (Si–O, the film's atom first); contacts within 1.17 times their covalent radii and 0.7 Å of both atoms' shortest: Si–O 2.4 per nm² at 1.68–1.70 Å, Pt–La 8.1 per nm² at 3.01–3.82 Å, Si–La 0.8 per nm² at 3.42 Å", "structure": {"cell_A": [[-2.962, 8.794, 0.0], [-14.023, 0.0, 0.0], [0.0, 0.0, 46.08]], "symbols": "O La O O La Si O O O O Si La O O La O O La O O La Si O O O O Si La O O La O O La O O La Si O O O O Si La O O La O O La O O La Si O O O O Si La O O La O O La O O La Si O O O O Si La O O La O O La O O La Si O O O O Si La O O La O O La O O La Si O O O O Si La O O La O O La O O La Si O O O O Si La O O La O O La O O La Si O O O O Si La O O La O O La O O La Si O O O O Si La O O La O Si Pt Pt Pt Pt Pt Pt Si Si Pt Pt Pt Pt Pt Pt Si Si Pt Pt Pt Pt Pt Pt Si Si Pt Pt Pt Pt Pt Pt Si Si Pt Pt Pt Pt Pt Pt Si Si Pt Pt Pt Pt Pt Pt Si Si Pt Pt Pt Pt Pt Pt Si Si Pt Pt Pt Pt Pt Pt Si Si Pt Pt Pt Pt Pt Pt Si Si Pt Pt Pt Pt Pt Pt Si Si Pt Pt Pt Pt Pt Pt Si Si Pt Pt Pt Pt Pt Pt Si Si Pt Pt Pt Pt Pt Pt Si Si Pt Pt Pt Pt Pt Pt Si Si Pt Pt Pt Pt Pt Pt Si", "substrate_atoms": 160, "positions_from_the_learned_potential_A": [[-7.29, 3.74, 6.79], [-6.09, 5.48, 7.83], [-14.21, 1.08, 7.57], [-5.99, 7.81, 7.58], [-8.11, 8.63, 7.63], [-7.39, 2.65, 7.94], [-8.26, 6.3, 8.02], [-3.75, 5.42, 8.37], [-6.21, 3.13, 9.0], [-1.72, 2.62, 8.94], [-2.46, 6.11, 9.09], [-1.85, 0.14, 9.26], [-4.22, 0.94, 9.39], [-9.67, 7.7, 9.5], [-3.92, 3.39, 9.78], [-2.1, 5.21, 10.39], [-5.68, 5.25, 10.42], [-7.49, 3.4, 11.15], [-6.06, 7.77, 11.28], [-0.67, 1.0, 11.31], [-5.44, 0.08, 11.33], [-5.89, 6.2, 11.7], [-5.29, 2.57, 11.76], [-2.82, 3.19, 12.02], [-7.14, 5.59, 12.56], [-4.66, 6.22, 12.81], [-4.1, 2.63, 12.87], [-4.57, 8.69, 13.22], [-9.31, 7.8, 13.23], [-3.9, 1.05, 13.27], [-2.47, 5.37, 13.44], [-4.34, 3.58, 14.14], [-7.84, 3.58, 14.18], [-5.97, 5.37, 14.88], [-0.39, 1.05, 15.04], [-5.81, 7.8, 15.08], [-8.07, 8.69, 15.1], [-7.6, 2.63, 15.45], [-8.17, 6.22, 15.5], [-3.64, 5.59, 15.75], [-6.34, 3.2, 16.31], [-1.8, 2.58, 16.56], [-2.37, 6.17, 16.62], [-1.9, 0.1, 16.97], [-4.17, 0.99, 16.98], [-9.58, 7.74, 17.03], [-4.0, 3.42, 17.19], [-2.13, 5.21, 17.89], [-5.64, 5.21, 17.93], [-7.51, 3.42, 18.63], [-6.07, 7.74, 18.79], [-0.66, 0.99, 18.83], [-5.41, 0.1, 18.85], [-5.88, 6.17, 19.2], [-5.31, 2.58, 19.25], [-2.83, 3.2, 19.5], [-7.17, 5.61, 20.03], [-4.68, 6.23, 20.31], [-4.09, 2.6, 20.36], [-4.54, 8.74, 20.8], [-9.3, 7.8, 20.78], [-3.91, 1.04, 20.79], [-2.48, 5.37, 20.88], [-4.34, 3.58, 21.6], [-7.8, 3.56, 21.62], [-6.02, 5.37, 22.26], [-14.35, 1.17, 22.55], [-5.79, 7.91, 22.74], [-8.09, 8.65, 22.74], [-7.53, 2.68, 22.96], [-8.23, 6.18, 22.93], [-3.75, 5.59, 23.08], [-6.25, 3.37, 23.7], [-1.95, 2.6, 23.89], [-2.58, 6.3, 23.95], [-1.77, 0.24, 24.59], [-4.25, 0.9, 24.88], [-9.66, 7.66, 24.44], [-4.05, 3.39, 24.6], [-2.74, 5.46, 25.33], [-14.3, 3.74, 6.79], [-13.11, 5.48, 7.83], [-7.19, 1.08, 7.57], [-13.0, 7.81, 7.58], [-15.13, 8.63, 7.63], [-14.4, 2.65, 7.94], [-15.27, 6.3, 8.02], [-10.76, 5.42, 8.37], [-13.22, 3.13, 9.0], [-8.73, 2.62, 8.94], [-9.47, 6.11, 9.09], [-8.86, 0.14, 9.26], [-11.23, 0.94, 9.39], [-2.66, 7.7, 9.5], [-10.93, 3.39, 9.78], [-9.12, 5.21, 10.39], [-12.69, 5.25, 10.42], [-14.5, 3.4, 11.15], [-13.08, 7.77, 11.28], [-7.68, 1.0, 11.31], [-12.45, 0.08, 11.33], [-12.9, 6.2, 11.7], [-12.31, 2.57, 11.76], [-9.83, 3.19, 12.02], [-14.15, 5.59, 12.56], [-11.68, 6.22, 12.81], [-11.11, 2.63, 12.87], [-11.58, 8.69, 13.22], [-16.33, 7.8, 13.23], [-10.91, 1.05, 13.27], [-9.48, 5.37, 13.44], [-11.35, 3.58, 14.14], [-14.85, 3.58, 14.18], [-12.98, 5.37, 14.88], [-7.41, 1.05, 15.04], [-12.82, 7.8, 15.08], [-15.08, 8.69, 15.1], [-14.61, 2.63, 15.45], [-15.18, 6.22, 15.5], [-10.65, 5.59, 15.75], [-13.35, 3.2, 16.31], [-8.82, 2.58, 16.56], [-9.38, 6.17, 16.62], [-8.91, 0.1, 16.97], [-11.18, 0.99, 16.98], [-16.59, 7.74, 17.03], [-11.01, 3.42, 17.19], [-9.14, 5.21, 17.89], [-12.65, 5.21, 17.93], [-14.52, 3.42, 18.63], [-13.09, 7.74, 18.79], [-7.67, 0.99, 18.83], [-12.42, 0.1, 18.85], [-12.89, 6.17, 19.2], [-12.32, 2.58, 19.25], [-9.84, 3.2, 19.5], [-14.16, 5.61, 20.04], [-11.67, 6.22, 20.3], [-11.1, 2.61, 20.36], [-11.54, 8.72, 20.79], [-16.34, 7.79, 20.74], [-10.9, 1.04, 20.76], [-9.5, 5.36, 20.91], [-11.35, 3.57, 21.61], [-14.85, 3.64, 21.63], [-13.02, 5.36, 22.32], [-7.25, 1.09, 22.58], [-12.71, 7.79, 22.66], [-15.05, 8.71, 22.69], [-14.63, 2.73, 22.96], [-15.24, 6.16, 23.07], [-10.71, 5.45, 23.34], [-13.35, 3.38, 23.75], [-8.82, 2.51, 23.92], [-9.41, 6.12, 24.07], [-8.81, 0.18, 24.54], [-11.01, 0.96, 24.38], [-2.76, 7.86, 24.22], [-11.01, 3.2, 24.52], [-8.96, 5.01, 25.19], [-10.32, 2.4, 39.29], [-12.48, 1.64, 39.29], [-14.94, 2.94, 39.11], [-8.62, 0.82, 39.02], [-9.18, 2.92, 37.1], [-11.9, 2.62, 36.71], [-10.29, 0.46, 36.61], [-7.41, 1.39, 36.98], [-13.15, 2.92, 34.69], [-10.34, 3.93, 34.67], [-8.74, 1.77, 34.62], [-11.42, 1.37, 34.18], [-12.25, 3.48, 32.49], [-13.9, 8.41, 32.14], [-8.29, 2.67, 31.98], [-10.48, 1.94, 31.99], [-7.28, 1.67, 29.24], [-9.38, 0.92, 29.97], [-11.83, 2.13, 29.99], [-9.55, 3.67, 29.64], [-11.07, 0.74, 27.45], [-8.77, 2.34, 27.34], [-11.26, 3.45, 27.45], [-13.44, 2.68, 27.42], [-14.31, 5.92, 39.29], [-2.44, 5.15, 39.29], [-4.91, 6.46, 39.11], [-12.61, 4.34, 39.02], [-13.16, 6.44, 37.1], [-15.89, 6.14, 36.71], [-14.28, 3.97, 36.61], [-11.4, 4.9, 36.98], [-3.12, 6.43, 34.69], [-14.33, 7.44, 34.67], [-12.73, 5.28, 34.62], [-15.41, 4.89, 34.18], [-16.24, 7.0, 32.49], [-14.95, 3.09, 32.06], [-12.3, 6.21, 32.07], [-14.49, 5.45, 32.03], [-11.23, 5.23, 29.88], [-13.37, 4.38, 30.08], [-15.81, 5.76, 30.05], [-13.5, 7.23, 29.77], [-15.17, 4.2, 27.81], [-12.81, 5.59, 27.61], [-15.19, 6.97, 27.57], [-3.13, 5.9, 26.93], [-1.32, 0.64, 39.29], [-6.43, 8.67, 39.29], [-5.93, 1.18, 39.11], [-16.6, 7.85, 39.02], [-14.19, 1.17, 37.1], [-2.89, 0.86, 36.71], [-4.25, 7.49, 36.61], [-15.39, 8.42, 36.98], [-4.14, 1.16, 34.69], [-1.33, 2.17, 34.67], [-13.76, 0.01, 34.62], [-5.37, 8.41, 34.18], [-3.25, 1.73, 32.49], [-4.88, 6.61, 32.13], [-13.36, 0.9, 32.0], [-1.53, 0.16, 31.95], [-15.3, 8.7, 29.36], [-3.39, 7.92, 29.99], [-2.84, 0.38, 29.91], [-14.57, 1.93, 29.58], [-4.86, 7.52, 27.38], [-13.82, 0.38, 27.39], [-2.33, 1.53, 27.39], [-4.43, 0.79, 26.56], [-5.31, 4.16, 39.29], [-7.46, 3.39, 39.29], [-9.92, 4.7, 39.11], [-3.6, 2.58, 39.02], [-4.16, 4.68, 37.1], [-6.88, 4.38, 36.71], [-5.27, 2.21, 36.61], [-2.39, 3.14, 36.98], [-8.13, 4.68, 34.69], [-5.32, 5.68, 34.67], [-3.73, 3.52, 34.62], [-6.4, 3.13, 34.18], [-7.24, 5.24, 32.49], [-5.91, 1.31, 32.14], [-3.33, 4.42, 32.01], [-5.55, 3.68, 31.94], [-2.32, 3.45, 29.83], [-4.45, 2.56, 30.07], [-6.83, 3.91, 29.9], [-4.56, 5.45, 29.7], [-6.04, 2.38, 27.3], [-3.82, 3.77, 27.65], [-6.24, 5.11, 27.38], [-8.44, 4.65, 26.74], [-9.3, 7.68, 39.29], [-11.45, 6.91, 39.29], [-13.91, 8.22, 39.11], [-7.59, 6.09, 39.02], [-8.15, 8.2, 37.1], [-10.87, 7.89, 36.71], [-9.26, 5.73, 36.61], [-6.38, 6.66, 36.98], [-12.12, 8.19, 34.69], [-6.35, 0.41, 34.67], [-7.72, 7.04, 34.62], [-10.39, 6.65, 34.18], [-11.23, 8.76, 32.49], [-9.92, 4.87, 32.09], [-7.23, 7.95, 32.0], [-9.41, 7.25, 32.06], [-6.29, 6.94, 29.27], [-8.34, 6.16, 30.06], [-10.76, 7.54, 30.08], [-5.56, 0.16, 29.68], [-10.1, 5.96, 27.85], [-7.75, 7.42, 27.43], [-10.24, 8.7, 27.44], [-12.4, 7.87, 27.66]], "relaxed_positions_A": [[-7.29, 3.74, 6.79], [-6.09, 5.48, 7.83], [-14.21, 1.08, 7.57], [-5.99, 7.81, 7.58], [-8.11, 8.63, 7.63], [-7.39, 2.65, 7.94], [-8.26, 6.3, 8.02], [-3.75, 5.42, 8.37], [-6.21, 3.13, 9.0], [-1.72, 2.62, 8.94], [-2.46, 6.11, 9.09], [-1.85, 0.14, 9.26], [-4.22, 0.94, 9.39], [-9.67, 7.7, 9.5], [-3.92, 3.39, 9.78], [-2.1, 5.21, 10.39], [-5.68, 5.25, 10.42], [-7.49, 3.4, 11.15], [-6.06, 7.77, 11.28], [-0.67, 1.0, 11.31], [-5.44, 0.08, 11.33], [-5.89, 6.2, 11.7], [-5.29, 2.57, 11.76], [-2.82, 3.19, 12.02], [-7.14, 5.59, 12.56], [-4.66, 6.22, 12.81], [-4.1, 2.63, 12.87], [-4.57, 8.69, 13.22], [-9.31, 7.8, 13.23], [-3.9, 1.05, 13.27], [-2.47, 5.37, 13.44], [-4.34, 3.58, 14.14], [-7.84, 3.58, 14.18], [-5.97, 5.37, 14.88], [-0.39, 1.05, 15.04], [-5.81, 7.8, 15.08], [-8.07, 8.69, 15.1], [-7.6, 2.63, 15.45], [-8.17, 6.22, 15.5], [-3.64, 5.59, 15.75], [-6.34, 3.2, 16.31], [-1.8, 2.58, 16.56], [-2.37, 6.17, 16.62], [-1.9, 0.1, 16.97], [-4.17, 0.99, 16.98], [-9.58, 7.74, 17.03], [-4.0, 3.42, 17.19], [-2.13, 5.21, 17.89], [-5.64, 5.21, 17.93], [-7.51, 3.42, 18.63], [-6.07, 7.74, 18.79], [-0.66, 0.99, 18.83], [-5.41, 0.1, 18.85], [-5.88, 6.17, 19.2], [-5.31, 2.58, 19.25], [-2.83, 3.2, 19.5], [-7.17, 5.61, 20.03], [-4.69, 6.23, 20.32], [-4.09, 2.6, 20.37], [-4.54, 8.73, 20.78], [-9.31, 7.8, 20.78], [-3.91, 1.03, 20.8], [-2.48, 5.37, 20.87], [-4.32, 3.57, 21.62], [-7.8, 3.56, 21.6], [-6.04, 5.37, 22.25], [-14.35, 1.15, 22.55], [-5.8, 7.91, 22.77], [-8.11, 8.64, 22.73], [-7.54, 2.68, 22.93], [-8.24, 6.17, 22.94], [-3.77, 5.59, 23.1], [-6.25, 3.37, 23.69], [-1.96, 2.59, 23.86], [-2.59, 6.3, 23.95], [-1.79, 0.23, 24.56], [-4.28, 0.93, 24.88], [-9.67, 7.65, 24.47], [-4.03, 3.4, 24.51], [-2.71, 5.44, 25.33], [-14.3, 3.74, 6.79], [-13.11, 5.48, 7.83], [-7.19, 1.08, 7.57], [-13.0, 7.81, 7.58], [-15.13, 8.63, 7.63], [-14.4, 2.65, 7.94], [-15.27, 6.3, 8.02], [-10.76, 5.42, 8.37], [-13.22, 3.13, 9.0], [-8.73, 2.62, 8.94], [-9.47, 6.11, 9.09], [-8.86, 0.14, 9.26], [-11.23, 0.94, 9.39], [-2.66, 7.7, 9.5], [-10.93, 3.39, 9.78], [-9.12, 5.21, 10.39], [-12.69, 5.25, 10.42], [-14.5, 3.4, 11.15], [-13.08, 7.77, 11.28], [-7.68, 1.0, 11.31], [-12.45, 0.08, 11.33], [-12.9, 6.2, 11.7], [-12.31, 2.57, 11.76], [-9.83, 3.19, 12.02], [-14.15, 5.59, 12.56], [-11.68, 6.22, 12.81], [-11.11, 2.63, 12.87], [-11.58, 8.69, 13.22], [-16.33, 7.8, 13.23], [-10.91, 1.05, 13.27], [-9.48, 5.37, 13.44], [-11.35, 3.58, 14.14], [-14.85, 3.58, 14.18], [-12.98, 5.37, 14.88], [-7.41, 1.05, 15.04], [-12.82, 7.8, 15.08], [-15.08, 8.69, 15.1], [-14.61, 2.63, 15.45], [-15.18, 6.22, 15.5], [-10.65, 5.59, 15.75], [-13.35, 3.2, 16.31], [-8.82, 2.58, 16.56], [-9.38, 6.17, 16.62], [-8.91, 0.1, 16.97], [-11.18, 0.99, 16.98], [-16.59, 7.74, 17.03], [-11.01, 3.42, 17.19], [-9.14, 5.21, 17.89], [-12.65, 5.21, 17.93], [-14.52, 3.42, 18.63], [-13.09, 7.74, 18.79], [-7.67, 0.99, 18.83], [-12.42, 0.1, 18.85], [-12.89, 6.17, 19.2], [-12.32, 2.58, 19.25], [-9.84, 3.2, 19.5], [-14.16, 5.61, 20.05], [-11.68, 6.22, 20.31], [-11.1, 2.61, 20.36], [-11.56, 8.72, 20.76], [-16.34, 7.8, 20.74], [-10.9, 1.04, 20.78], [-9.5, 5.36, 20.9], [-11.33, 3.57, 21.63], [-14.85, 3.63, 21.61], [-13.03, 5.37, 22.31], [-7.26, 1.09, 22.57], [-12.73, 7.79, 22.67], [-15.07, 8.7, 22.7], [-14.63, 2.72, 22.93], [-15.26, 6.17, 23.06], [-10.72, 5.46, 23.34], [-13.36, 3.37, 23.74], [-8.83, 2.52, 23.9], [-9.43, 6.12, 24.07], [-8.82, 0.19, 24.5], [-11.02, 0.97, 24.38], [-2.78, 7.86, 24.24], [-11.02, 3.21, 24.48], [-8.99, 5.01, 25.21], [-10.3, 2.39, 39.3], [-12.45, 1.62, 39.3], [-14.92, 2.93, 39.12], [-8.59, 0.81, 39.02], [-9.15, 2.91, 37.11], [-11.87, 2.61, 36.71], [-10.27, 0.44, 36.61], [-7.39, 1.37, 36.99], [-13.13, 2.91, 34.7], [-10.32, 3.91, 34.68], [-8.72, 1.75, 34.63], [-11.39, 1.36, 34.19], [-12.23, 3.47, 32.5], [-13.87, 8.38, 32.15], [-8.27, 2.64, 31.96], [-10.48, 1.91, 31.98], [-7.23, 1.68, 29.22], [-9.35, 0.92, 29.94], [-11.82, 2.13, 29.97], [-9.52, 3.64, 29.61], [-11.08, 0.73, 27.41], [-8.8, 2.32, 27.34], [-11.31, 3.45, 27.47], [-13.47, 2.65, 27.38], [-14.29, 5.91, 39.3], [-2.42, 5.14, 39.3], [-4.88, 6.45, 39.12], [-12.58, 4.32, 39.02], [-13.14, 6.43, 37.11], [-15.86, 6.12, 36.71], [-14.26, 3.96, 36.61], [-11.37, 4.89, 36.99], [-3.09, 6.42, 34.7], [-14.31, 7.43, 34.68], [-12.71, 5.27, 34.63], [-15.38, 4.88, 34.19], [-16.22, 6.99, 32.5], [-14.92, 3.07, 32.07], [-12.27, 6.18, 32.07], [-14.47, 5.43, 32.03], [-11.19, 5.21, 29.94], [-13.36, 4.39, 30.05], [-15.8, 5.76, 30.05], [-13.49, 7.21, 29.77], [-15.16, 4.19, 27.84], [-12.79, 5.6, 27.56], [-15.17, 6.97, 27.57], [-3.1, 5.87, 26.93], [-1.29, 0.63, 39.3], [-6.41, 8.66, 39.3], [-5.91, 1.17, 39.12], [-16.57, 7.84, 39.02], [-14.17, 1.15, 37.11], [-2.87, 0.85, 36.71], [-4.22, 7.48, 36.61], [-15.36, 8.41, 36.99], [-4.12, 1.15, 34.7], [-1.31, 2.16, 34.68], [-13.74, -0.01, 34.63], [-5.35, 8.39, 34.19], [-3.22, 1.71, 32.5], [-4.85, 6.58, 32.14], [-13.33, 0.88, 31.98], [-1.52, 0.14, 31.94], [-15.27, 8.7, 29.35], [-3.38, 7.91, 29.98], [-2.82, 0.37, 29.88], [-14.57, 1.91, 29.57], [-4.82, 7.48, 27.39], [-13.81, 0.36, 27.39], [-2.34, 1.55, 27.39], [-4.44, 0.84, 26.56], [-5.28, 4.15, 39.3], [-7.44, 3.38, 39.3], [-9.9, 4.69, 39.12], [-3.58, 2.57, 39.02], [-4.13, 4.67, 37.11], [-6.86, 4.36, 36.71], [-5.25, 2.2, 36.61], [-2.37, 3.13, 36.99], [-8.11, 4.66, 34.7], [-5.3, 5.67, 34.68], [-3.7, 3.51, 34.63], [-6.37, 3.12, 34.19], [-7.21, 5.23, 32.5], [-5.88, 1.29, 32.16], [-3.31, 4.39, 32.01], [-5.54, 3.66, 31.94], [-2.3, 3.44, 29.87], [-4.46, 2.55, 30.05], [-6.82, 3.93, 29.88], [-4.56, 5.44, 29.69], [-6.08, 2.42, 27.25], [-3.82, 3.76, 27.64], [-6.27, 5.15, 27.34], [-8.45, 4.61, 26.74], [-9.27, 7.67, 39.3], [-11.43, 6.9, 39.3], [-13.89, 8.21, 39.12], [-7.57, 6.08, 39.02], [-8.12, 8.19, 37.11], [-10.84, 7.88, 36.71], [-9.24, 5.72, 36.61], [-6.36, 6.65, 36.99], [-12.1, 8.18, 34.7], [-6.33, 0.4, 34.68], [-7.69, 7.03, 34.63], [-10.36, 6.63, 34.19], [-11.2, 8.75, 32.5], [-9.88, 4.84, 32.09], [-7.19, 7.93, 32.0], [-9.39, 7.23, 32.06], [-6.3, 6.93, 29.24], [-8.35, 6.15, 30.03], [-10.76, 7.53, 30.07], [-5.54, 0.13, 29.7], [-10.09, 5.94, 27.87], [-7.76, 7.47, 27.41], [-10.26, 8.7, 27.47], [-12.42, 7.88, 27.68]], "largest_force_eV_per_A": 0.024}, "run_times": ["structure search with the learned potential PET-MAD and D3 (280 atoms): 944 s on 16 vCPUs (AMD EPYC).", "r²SCAN+rVV10 potentials and edges of a bulk crystal in our DFT code (32 atoms): 19 s on 16 vCPUs (Intel Xeon).", "HSE06 band edges of a bulk crystal in our DFT code (32 atoms): 12 s on 60 vCPUs (AMD EPYC).", "r²SCAN+rVV10 relaxation of a slab in our DFT code, 5 runs (120 to 280 atoms): 148 to 1,740 s each on 16 vCPUs (Intel Xeon).", "r²SCAN+rVV10 single point of a slab in our DFT code, 2 runs (280 atoms): 1,044 to 1,055 s each on 60 vCPUs (Intel Xeon).", "r²SCAN+rVV10 single point of a slab in our DFT code, 3 runs (120 to 160 atoms): 338 to 474 s each on 16 vCPUs (Intel Xeon)."]}